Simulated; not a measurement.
{"material": "Fm-3m Ir(100) on R-3c Al₆Ge₅(11-20)", "family": "metals on semiconductors and insulators", "design": {"substrate": "Al6Ge5", "film": "Ir", "fit": 1}, "method": "One abrupt interface between two stoichiometric slabs in vacuum, at 0 K, with the film strained to the substrate. Indices are on the axes of each space group's standard setting. Each crystal was relaxed beforehand in r²SCAN+rVV10 in VASP. The learned potential PET-MAD ranked its faces and endings, and with D3 chose the arrangement, and but for magnetic metals and some other magnets set the film's thinning and inner displacements and each slab's far face, which DFT holds as they are. r²SCAN+rVV10 in our DFT code (PAW, 480 eV, dipole correction) relaxed up to 6 Å on each side of the interface, and the same atoms of each slab alone, for up to three pairs of endings. The values are those of the pair with the highest work of separation less the cost of its two cuts, which is the potential's less what the bare slabs gain in DFT. Band edges are those of the unstrained bulk crystals in HSE06, plus any spin–orbit shift from r²SCAN in VASP, lined up by the atoms' potentials in each slab's middle, and followed to the interface along any field there.", "check_against_measurements": {"summary": "The barriers were compared with published measurements on 249 pairs, whatever face was measured and with a pair's two barriers related by its measured gap, and were 0.45 eV off for electrons and 0.53 for holes (root mean square), with the largest misses on wide gaps. Their differences between two substrates under one metal beat predicting none, though for electrons only narrowly without the gaps of over 5 eV, but those between two metals on one substrate didn't: they were 0.44 eV off against 0.38, though 70% of those measured at 0.2 eV or more had the right sign. The works were compared with those of 62 pairs, mostly from liquid drops on ceramics or glass and then raised by 28% (the median by which the solid metals' calculated surface energies exceed their liquids' measured surface tensions), and were 0.76 J/m² too high on average, most of all on nitrides, SiC and diamond, and their differences were worse than predicting none (1.04 against 0.54 J/m²). The dipole is unchecked. Where two metals' barriers were calculated to differ by 0.65 eV or more, the measured difference was typically a third of that, so a ranking of metals is the calculation's, and may not hold in real contacts. The 25 electron barriers that were calculated at 0.6 eV or less, with 1.5 eV or more for holes, were 0.5 eV too low on average. About a fifth of the library was added after this comparison: most of its magnets, ordered alloys and semimetals, every crystal of over 24 atoms, and those with Pr, Nd or a noble gas. Eleven electron barriers with those metals, seven of them Cr's, were then 0.77 eV off, or 0.43 without Cr on BN, which was 2.2 eV too low. Three more were stopped unfinished.", "properties": {"electron barrier": {"bar": "missed, with an error in a change of substrate of 0.63 eV, against a bar of 0.40 and 1.31 for predicting no change", "least_change_taken_as_resolved": "0.65 eV"}, "hole barrier": {"bar": "missed, with an error in a change of substrate of 0.80 eV, against a bar of 0.40 and 1.71 for predicting no change", "least_change_taken_as_resolved": "0.8 eV"}}, "failed": {"a barrier's change between two metals on one substrate": "an error of 0.44 eV, against a bar of 0.40 and 0.38 for predicting no change", "work of separation": "an error in a change of 1.04 J/m², against a bar of 0.45 and 0.54 for predicting no change"}}, "known_limit": "Against measurements of liquid metals on crystals with a gap, this method's works of separation did worse than predicting no change. They are those of ideal, clean faces, and can be many times the measured ones, above all on diamond, SiC and nitrides.", "warnings": ["Nothing tests how far the two crystals would react in time, or whether this interface could be grown. Other faces, endings or oxygen contents can give very different values."], "caution": "Some of these results are doubtful; see the notes after them.", "substrate": {"formula": "Al6Ge5", "space_group": "R-3c", "lattice_lengths_A": [11.421, 11.421, 11.629], "face": "(11-20)", "cells_in_the_ending": 1, "outer_planes_before_relaxing": "Al₂Ge₂, Al₂Ge at 0.5 Å, Al₂ at 1.8 Å, Ge₄ at 2.3 Å", "on_the_relaxed_bare_face": "each element's outermost atom lies at a depth of 0.0 Å for Ge and 0.4 Å for Al", "hse06_gap_eV": 0.81, "r2scan_rvv10_gap_without_spin_orbit_coupling_eV": 0.7, "spin_orbit_coupling_included": true, "bare_ionisation_energy_eV": 4.63, "bare_electron_affinity_eV": 3.82}, "film": {"formula": "Ir", "space_group": "Fm-3m", "lattice_lengths_A": [3.833, 3.833, 3.833], "face": "(100)", "cells_in_the_ending": 1, "outer_planes_before_relaxing": "Ir, Ir at 1.9 Å", "note": "The lattice lengths are the unstrained crystal's, and the bare levels the strained film's.", "bare_work_function_eV": 5.7}, "fit": "10 cells of Ir(100) on 1 of Al₆Ge₅(11-20), with [010] along [1-10-1], in 76.7 Å² and 158 atoms; the film is strained by +4.8% and −0.3% in the plane and −1.4% along its normal", "values": {"electron_barrier_eV": 0.95, "hole_barrier_eV": -0.14, "work_of_separation_J_per_m2": 5.44, "shortest_distance_across_A": 2.45, "interface_dipole_eV": 0.93}, "standard_errors": {"electron_barrier_eV": 0.2, "hole_barrier_eV": 0.2, "interface_dipole_eV": 0.2}, "definitions": {"electron_barrier_eV": "The substrate's conduction edge less the Fermi level.", "hole_barrier_eV": "The Fermi level less the substrate's valence edge.", "work_of_separation_J_per_m2": "The energy to part the interface into two relaxed slabs, with the film still strained.", "shortest_distance_across_A": "The shortest distance between an atom of the substrate and one of the film.", "interface_dipole_eV": "How far joining raises the film's levels against the substrate's, from where a common vacuum level puts them.", "standard_errors": "Rough allowances for tied endings, a field in a slab, charge in r²SCAN's bands or a semimetal's gap on the k-mesh. They aren't statistical, and leave out the method's own error."}, "search": ["the learned potential PET-MAD, with D3's dispersion, relaxed 32 placings of 2 pairs of endings, and has a work of separation of 5.21 J/m² for this one", "Al₆Ge₅ ends, before relaxing and in one cell of its face, in Al₂Ge₂, Al₂Ge at 0.5 Å, Al₂ at 1.8 Å, Ge₄ at 2.3 Å"], "other_endings": ["in the same DFT with Al₆Ge₅ ending in Ge₂, Al₂ at 0.5 Å, Al₂Ge₃ at 1.9 Å, Al₂ at 2.3 Å (the cut goes through a plane of Ge₄, and leaves it partly filled, with Ge₂), which ranks 0.38 J/m² behind: electron barrier 0.21 eV, hole barrier 0.59 eV, dipole +1.40 eV and work of separation 5.07 J/m², with a bare ionisation energy of 4.89 eV for Al₆Ge₅ and Ir–Al nearest across (its joined cell's furthest atom, of Ge, moved 2.73 Å; less sure, for a field in a slab, states deep in a bare slab's gap, a rearranged joined cell and a rearranged bare slab)"], "bonding": "shortest distance across 2.45 Å (Ir–Ge, the film's atom first); contacts within 1.17 times their covalent radii and 0.7 Å of both atoms' shortest: Ir–Ge 15.6 per nm² at 2.45–2.87 Å, Ir–Al 31.3 per nm² at 2.47–2.67 Å", "structure": {"cell_A": [[7.649, 0.0, 0.0], [-1.756, 10.025, 0.0], [0.0, 0.0, 48.0]], "symbols": "Al Al Ge Ge Al Al Ge Al Al Ge Ge Ge Ge Al Al Ge Al Al Ge Ge Al Al Al Al Ge Ge Al Al Ge Al Al Ge Ge Ge Ge Al Al Ge Al Al Ge Ge Al Al Al Al Ge Ge Al Al Ge Al Al Ge Ge Ge Ge Al Al Ge Al Al Ge Ge Al Al Al Al Ge Ge Al Al Ge Al Al Ge Ge Ge Ge Al Al Ge Al Al Ge Ge Al Al Ir Ir Ir Ir Ir Ir Ir Ir Ir Ir Ir Ir Ir Ir Ir Ir Ir Ir Ir Ir Ir Ir Ir Ir Ir Ir Ir Ir Ir Ir Ir Ir Ir Ir Ir Ir Ir Ir Ir Ir Ir Ir Ir Ir Ir Ir Ir Ir Ir Ir Ir Ir Ir Ir Ir Ir Ir Ir Ir Ir Ir Ir Ir Ir Ir Ir Ir Ir Ir Ir", "substrate_atoms": 88, "positions_from_the_learned_potential_A": [[3.37, 0.94, 6.99], [-0.42, 4.09, 7.01], [5.34, 8.86, 6.91], [3.51, 6.19, 6.89], [2.86, 8.69, 6.97], [5.98, 6.37, 6.96], [1.47, 2.51, 7.21], [0.96, 0.32, 8.42], [2.0, 4.7, 8.41], [5.92, 3.56, 9.08], [0.09, 6.37, 8.85], [4.68, 1.46, 9.06], [1.11, 8.67, 8.85], [4.47, 9.55, 9.33], [4.38, 5.51, 9.31], [4.42, 7.52, 10.81], [2.9, 1.73, 10.78], [0.06, 3.28, 10.79], [0.59, 0.72, 10.94], [2.37, 4.3, 10.93], [2.15, 8.77, 11.18], [-0.96, 6.26, 11.18], [2.83, 6.31, 12.37], [6.01, 8.73, 12.37], [6.14, 4.26, 12.67], [4.46, 0.75, 12.67], [3.8, 3.29, 12.87], [6.8, 1.73, 12.87], [0.6, 7.52, 12.95], [0.37, 5.3, 14.17], [0.82, 9.74, 14.17], [5.05, 8.59, 14.67], [0.84, 1.44, 14.67], [3.79, 6.45, 14.67], [2.1, 3.58, 14.67], [5.52, 4.73, 15.16], [5.08, 0.29, 15.16], [5.3, 2.51, 16.38], [2.09, 6.74, 16.46], [-0.9, 8.3, 16.46], [-0.25, 5.76, 16.66], [1.44, 9.27, 16.66], [3.06, 3.72, 16.96], [-0.11, 1.29, 16.96], [3.71, 1.29, 18.08], [6.88, 3.72, 18.08], [5.26, 9.27, 18.38], [3.58, 5.76, 18.38], [2.92, 8.3, 18.58], [5.92, 6.74, 18.58], [1.47, 2.51, 18.66], [1.25, 0.29, 19.88], [1.69, 4.73, 19.88], [5.93, 3.58, 20.38], [-0.03, 6.45, 20.38], [4.67, 1.44, 20.38], [1.22, 8.59, 20.38], [4.64, 9.74, 20.87], [4.2, 5.3, 20.87], [4.42, 7.52, 22.09], [2.97, 1.73, 22.17], [-0.03, 3.29, 22.17], [0.63, 0.75, 22.37], [2.31, 4.26, 22.37], [2.18, 8.73, 22.67], [-0.99, 6.31, 22.67], [2.79, 6.27, 23.82], [6.04, 8.77, 23.8], [6.22, 4.32, 24.16], [4.37, 0.69, 24.15], [3.97, 3.26, 24.22], [6.62, 1.76, 24.21], [0.59, 7.53, 24.38], [0.36, 5.32, 25.64], [0.81, 9.77, 25.62], [5.2, 8.49, 26.1], [0.76, 1.49, 25.84], [3.69, 6.51, 26.1], [2.17, 3.58, 25.82], [4.47, 5.44, 28.22], [4.48, 9.59, 28.22], [4.54, 1.73, 28.05], [2.58, 7.45, 28.17], [6.31, 7.58, 28.19], [0.43, 5.44, 28.17], [0.71, 9.55, 28.14], [2.48, 3.52, 28.26], [0.45, 1.63, 28.26], [-1.25, 9.55, 41.11], [0.53, 1.53, 39.33], [-1.26, 9.55, 37.42], [0.53, 1.53, 35.52], [-1.26, 9.54, 33.62], [0.56, 1.54, 31.75], [-1.24, 9.56, 29.82], [2.45, 1.53, 41.11], [2.48, 3.53, 39.33], [2.44, 1.53, 37.42], [2.47, 3.53, 35.52], [2.44, 1.52, 33.63], [2.48, 3.51, 31.72], [2.47, 1.51, 29.76], [2.57, 9.55, 41.11], [4.36, 1.53, 39.33], [2.57, 9.55, 37.42], [4.36, 1.53, 35.52], [2.57, 9.55, 33.63], [4.34, 1.5, 31.76], [2.58, 9.53, 29.79], [6.27, 1.53, 41.11], [6.3, 3.53, 39.33], [6.27, 1.53, 37.42], [6.3, 3.53, 35.52], [6.27, 1.53, 33.62], [6.29, 3.55, 31.75], [6.26, 1.53, 29.89], [0.57, 3.53, 41.11], [0.59, 5.54, 39.33], [0.56, 3.53, 37.42], [0.59, 5.54, 35.52], [0.57, 3.54, 33.62], [0.59, 5.56, 31.76], [0.53, 3.54, 29.86], [2.51, 5.54, 41.11], [2.54, 7.54, 39.33], [2.51, 5.54, 37.42], [2.54, 7.54, 35.52], [2.5, 5.54, 33.63], [2.51, 7.54, 31.76], [2.49, 5.53, 29.83], [4.39, 3.53, 41.11], [4.42, 5.54, 39.33], [4.39, 3.53, 37.42], [4.42, 5.54, 35.52], [4.37, 3.53, 33.62], [4.39, 5.53, 31.75], [4.43, 3.53, 29.83], [6.33, 5.54, 41.11], [-1.29, 7.54, 39.33], [6.33, 5.54, 37.42], [-1.29, 7.54, 35.52], [6.32, 5.54, 33.63], [-1.27, 7.53, 31.75], [6.31, 5.55, 29.86], [0.63, 7.54, 41.11], [0.66, 9.55, 39.33], [0.62, 7.54, 37.42], [0.66, 9.55, 35.52], [0.62, 7.55, 33.63], [0.66, 9.54, 31.76], [0.63, 7.53, 29.72], [4.45, 7.54, 41.11], [4.48, 9.55, 39.33], [4.45, 7.54, 37.42], [4.48, 9.55, 35.52], [4.45, 7.55, 33.62], [4.49, 9.57, 31.74], [4.44, 7.54, 29.89]], "relaxed_positions_A": [[3.37, 0.94, 6.99], [-0.42, 4.09, 7.01], [5.34, 8.86, 6.91], [3.51, 6.19, 6.89], [2.86, 8.69, 6.97], [5.98, 6.37, 6.96], [1.47, 2.51, 7.21], [0.96, 0.32, 8.42], [2.0, 4.7, 8.41], [5.92, 3.56, 9.08], [0.09, 6.37, 8.85], [4.68, 1.46, 9.06], [1.11, 8.67, 8.85], [4.47, 9.55, 9.33], [4.38, 5.51, 9.31], [4.42, 7.52, 10.81], [2.9, 1.73, 10.78], [0.06, 3.28, 10.79], [0.59, 0.72, 10.94], [2.37, 4.3, 10.93], [2.15, 8.77, 11.18], [-0.96, 6.26, 11.18], [2.83, 6.31, 12.37], [6.01, 8.73, 12.37], [6.14, 4.26, 12.67], [4.46, 0.75, 12.67], [3.8, 3.29, 12.87], [6.8, 1.73, 12.87], [0.6, 7.52, 12.95], [0.37, 5.3, 14.17], [0.82, 9.74, 14.17], [5.05, 8.59, 14.67], [0.84, 1.44, 14.67], [3.79, 6.45, 14.67], [2.1, 3.58, 14.67], [5.52, 4.73, 15.16], [5.08, 0.29, 15.16], [5.3, 2.51, 16.38], [2.09, 6.74, 16.46], [-0.9, 8.3, 16.46], [-0.25, 5.76, 16.66], [1.44, 9.27, 16.66], [3.06, 3.72, 16.96], [-0.11, 1.29, 16.96], [3.71, 1.29, 18.08], [6.88, 3.72, 18.08], [5.26, 9.27, 18.38], [3.58, 5.76, 18.38], [2.92, 8.3, 18.58], [5.92, 6.74, 18.58], [1.47, 2.51, 18.66], [1.25, 0.29, 19.88], [1.69, 4.73, 19.88], [5.93, 3.58, 20.38], [-0.03, 6.45, 20.38], [4.67, 1.44, 20.38], [1.22, 8.59, 20.38], [4.64, 9.74, 20.87], [4.2, 5.3, 20.87], [4.42, 7.52, 22.09], [2.97, 1.73, 22.17], [-0.03, 3.29, 22.17], [0.63, 0.75, 22.37], [2.31, 4.26, 22.37], [2.18, 8.73, 22.67], [-0.99, 6.31, 22.67], [2.77, 6.28, 23.78], [6.07, 8.75, 23.76], [6.22, 4.32, 24.17], [4.37, 0.69, 24.15], [3.96, 3.26, 24.2], [6.63, 1.75, 24.2], [0.6, 7.53, 24.45], [0.36, 5.29, 25.66], [0.84, 9.8, 25.65], [5.23, 8.47, 26.08], [0.75, 1.48, 25.85], [3.66, 6.55, 26.08], [2.18, 3.57, 25.84], [4.47, 5.45, 28.23], [4.47, 9.58, 28.21], [4.57, 1.75, 28.08], [2.56, 7.45, 28.19], [6.33, 7.59, 28.2], [0.43, 5.42, 28.21], [0.71, 9.58, 28.18], [2.49, 3.51, 28.26], [0.42, 1.65, 28.26], [-1.25, 9.54, 41.12], [0.53, 1.52, 39.34], [-1.26, 9.55, 37.44], [0.53, 1.53, 35.53], [-1.25, 9.54, 33.64], [0.55, 1.54, 31.78], [-1.25, 9.56, 29.85], [2.45, 1.52, 41.12], [2.48, 3.53, 39.34], [2.44, 1.53, 37.44], [2.47, 3.53, 35.53], [2.45, 1.53, 33.65], [2.48, 3.51, 31.75], [2.47, 1.51, 29.81], [2.57, 9.54, 41.12], [4.36, 1.52, 39.34], [2.57, 9.55, 37.44], [4.36, 1.53, 35.53], [2.57, 9.54, 33.64], [4.34, 1.51, 31.79], [2.58, 9.53, 29.85], [6.27, 1.52, 41.12], [6.3, 3.53, 39.34], [6.27, 1.53, 37.44], [6.3, 3.53, 35.53], [6.27, 1.53, 33.64], [6.3, 3.54, 31.79], [6.26, 1.52, 29.93], [0.57, 3.53, 41.12], [0.59, 5.53, 39.34], [0.56, 3.53, 37.44], [0.59, 5.54, 35.53], [0.57, 3.54, 33.64], [0.59, 5.55, 31.79], [0.53, 3.53, 29.9], [2.51, 5.53, 41.12], [2.54, 7.54, 39.34], [2.51, 5.54, 37.44], [2.54, 7.54, 35.53], [2.5, 5.53, 33.65], [2.53, 7.54, 31.78], [2.49, 5.52, 29.86], [4.39, 3.53, 41.12], [4.42, 5.53, 39.34], [4.39, 3.53, 37.44], [4.42, 5.54, 35.53], [4.38, 3.53, 33.64], [4.4, 5.53, 31.78], [4.43, 3.53, 29.88], [6.33, 5.53, 41.12], [-1.29, 7.54, 39.34], [6.33, 5.54, 37.44], [-1.29, 7.54, 35.53], [6.33, 5.53, 33.64], [-1.28, 7.53, 31.77], [6.31, 5.56, 29.89], [0.63, 7.54, 41.12], [0.66, 9.54, 39.34], [0.62, 7.54, 37.44], [0.66, 9.55, 35.53], [0.62, 7.55, 33.64], [0.66, 9.54, 31.78], [0.63, 7.53, 29.78], [4.45, 7.54, 41.12], [4.48, 9.54, 39.34], [4.45, 7.54, 37.44], [4.48, 9.55, 35.53], [4.45, 7.55, 33.63], [4.49, 9.56, 31.77], [4.44, 7.54, 29.89]], "largest_force_eV_per_A": 0.038}, "notes_on_the_results": {"warnings": ["Alone, the slab of Al₆Ge₅ has states deep in its gap, as a face that isn't fully reconstructed does. Its bare levels, the dipole and the work may therefore be far from a real surface's, and so may the line-up where the crystals hardly bond.", "The Fermi level has reached r²SCAN's own valence band, whose carriers hold it back, so the barriers are less sure. The edges are read just behind the relaxed atoms.", "A negative barrier's size isn't reliable, since the edges were corrected after the charge had settled, and the k-mesh misses the band's extremum. It means that there is little or no barrier, and that the other is about the gap.", "The joined cell has rearranged, moving an atom of Al in Al₆Ge₅ by 2.1 Å, and another search could end elsewhere.", "The crystals have begun to react or mix, and the values include that. These atoms have lost at least half of their shortest bonds to their own crystal, and are bonded to the other: 1 Ge of Al₆Ge₅ (from Al to Ir).", "Alone, the slab of Al₆Ge₅ has rearranged, moving an atom of Al by 1.7 Å. Its bare levels are that slab's, and the work is measured against it."]}, "run_times": ["structure search with the learned potential PET-MAD and D3 (158 atoms): 497 s on 16 vCPUs (AMD EPYC).", "r²SCAN+rVV10 potentials and edges of a bulk crystal in our DFT code (22 atoms): 7 s on 16 vCPUs (AMD EPYC).", "HSE06 band edges of a bulk crystal in our DFT code (22 atoms): 8 s on 60 vCPUs (AMD EPYC).", "r²SCAN+rVV10 relaxation of a slab in our DFT code, 5 runs (70 to 158 atoms): 32 to 428 s each on 16 vCPUs (AMD EPYC, Intel Xeon).", "r²SCAN+rVV10 single point of a slab in our DFT code, 2 runs (158 atoms): 178 to 186 s each on 60 vCPUs (AMD EPYC).", "r²SCAN+rVV10 single point of a slab in our DFT code, 3 runs (70 to 88 atoms): 32 to 112 s each on 16 vCPUs (AMD EPYC)."]}